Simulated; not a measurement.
{"formula": "Ga2(SeO3)3", "space_group": "P6_3/m", "property": "phonon spectrum", "method": {"name": "harmonic phonons by finite displacements in r²SCAN", "program": "The DFT code for the forces and phonopy 4.13 for the interpolation, with our own scripts for the force constants and sums", "known_error": "In our tests of r²SCAN on insulators without moments, the highest optical frequency at Γ, without any longitudinal shift, was typically 1.3% from the measured one (91 crystals) and the entropy at 298 K 1.2% (62), with nine in ten within about 6 and 4%, but one soft polar mode was 30% too low."}, "notes": ["The force constants are from frozen waves at 4 distinct wavevectors, on a superlattice that is at least 14 Å across.", "The LO–TO splitting is from Born charges and ε∞ found by perturbation theory with r²SCAN.", "The sums over the modes are given whether or not the crystal survives to each temperature, and leave out anharmonicity and thermal expansion.", "An instability between the calculated wavevectors could be missed, as could a weak one to a uniform strain.", "The Debye temperature is that of a Debye spectrum with the same mean frequency, and can lie far from the usual one, which rests on the sound waves.", "The dispersion's lines are in the reciprocal axes of the conventional cell, and run from Γ up to the wave that doubles the primitive cell. A point with * is interpolated, which is least sure for the lowest branches, and can make a real mode imaginary. At ζ = 0 the longitudinal modes have their shift for that direction.", "The remaining notes are on the crystal's structure and ground state.", "The gap in r²SCAN is typically 20 to 30% too narrow, by our tests."], "structure": {"cell": {"a": 8.782, "c": 7.409}, "sites": [["Ga", "4f", "1/3", "2/3", 0.0577], ["Se", "6h", 0.513, 0.0477, 0.25], ["O", "6h", 0.1598, 0.6569, 0.25], ["O", "12i", 0.141, 0.4824, 0.576]], "relaxed_in": "r²SCAN", "starting_structure": "a guess, made by putting other elements into another crystal's structure, and relaxing or resizing it with learned potentials"}, "values": {"has_imaginary_modes": false, "highest_frequency_cm-1": 840, "optical_frequencies_at_gamma_cm-1": [80, 96, 96, 106, 106, 114, 114, 126, 126, 126, 127, 144, 144, 150, 158, 158, 158, 176, 176, 183, 185, 185, 203, 214, 214, 220, 248, 248, 252, 252, 253, 255, 284, 310, 310, 329, 329, 339, 339, 374, 390, 390, 391, 399, 402, 402, 419, 419, 425, 425, 440, 484, 484, 502, 506, 506, 510, 531, 540, 540, 541, 541, 551, 629, 629, 632, 632, 684, 688, 688, 704, 704, 750, 751, 773, 795, 795, 809, 812, 812, 840], "frequencies_at_zone_boundary_cm-1": {"M": [24, 50, 72, 90, 93, 93, 98, 103, 104, 112, 122, 123, 127, 131, 132, 136, 141, 150, 166, 167, 168, 179, 179, 188, 192, 210, 213, 217, 229, 239, 247, 250, 250, 253, 272, 281, 310, 318, 338, 346, 353, 354, 370, 372, 390, 395, 406, 409, 412, 415, 418, 421, 424, 433, 483, 492, 500, 504, 508, 508, 530, 532, 538, 549, 562, 569, 616, 630, 656, 666, 688, 692, 698, 705, 722, 740, 760, 766, 795, 800, 804, 813, 829, 836], "A": [62, 62, 62, 62, 95, 95, 104, 104, 104, 104, 128, 128, 144, 144, 144, 144, 151, 151, 165, 165, 165, 165, 208, 208, 214, 214, 214, 214, 222, 222, 245, 245, 245, 245, 284, 284, 327, 327, 327, 327, 363, 363, 363, 363, 385, 385, 402, 402, 402, 402, 426, 426, 440, 440, 503, 503, 503, 503, 521, 521, 540, 540, 540, 540, 541, 541, 622, 622, 622, 622, 702, 702, 702, 702, 712, 712, 798, 798, 805, 805, 805, 805, 838, 838], "L": [68, 68, 85, 85, 89, 89, 99, 99, 109, 109, 116, 116, 125, 125, 135, 135, 154, 154, 171, 171, 186, 186, 199, 199, 211, 211, 216, 216, 226, 226, 243, 243, 255, 255, 274, 274, 329, 329, 348, 348, 360, 360, 368, 368, 383, 383, 396, 396, 401, 401, 405, 405, 434, 434, 503, 503, 507, 507, 514, 514, 535, 535, 550, 550, 553, 553, 619, 619, 648, 648, 686, 686, 703, 703, 713, 713, 792, 792, 805, 805, 811, 811, 830, 830]}, "dispersion_cm-1": {"(ζ, 0, 0)": {"ζ = 0": [0, 0, 0, 80, 96, 96, 106, 106, 114, 114, 126, 126, 126, 127, 143, 150, 151, 158, 158, 158, 176, 176, 183, 185, 185, 203, 214, 214, 220, 248, 248, 252, 253, 255, 255, 284, 310, 329, 329, 339, 339, 354, 374, 391, 391, 399, 402, 402, 403, 419, 419, 425, 425, 440, 484, 484, 502, 506, 506, 510, 531, 540, 541, 541, 551, 567, 629, 632, 632, 684, 688, 688, 704, 704, 705, 750, 751, 773, 795, 795, 809, 812, 824, 840], "ζ = 1/4*": [11, 30, 49, 83, 87, 94, 105, 110, 115, 118, 121, 122, 127, 129, 138, 142, 143, 154, 161, 163, 168, 181, 182, 187, 191, 208, 212, 219, 219, 243, 247, 249, 254, 254, 265, 282, 310, 324, 335, 339, 345, 354, 377, 383, 391, 394, 404, 406, 407, 416, 420, 422, 425, 436, 484, 488, 503, 504, 506, 509, 530, 535, 539, 547, 555, 569, 622, 631, 642, 677, 688, 690, 702, 704, 713, 746, 755, 771, 795, 797, 807, 813, 826, 838], "ζ = 1/2": [24, 50, 72, 90, 93, 93, 98, 103, 104, 112, 122, 123, 127, 131, 132, 136, 141, 150, 166, 167, 168, 179, 179, 188, 192, 210, 213, 217, 229, 239, 247, 250, 250, 253, 272, 281, 310, 318, 338, 346, 353, 354, 370, 372, 390, 395, 406, 409, 412, 415, 418, 421, 424, 433, 483, 492, 500, 504, 508, 508, 530, 532, 538, 549, 562, 569, 616, 630, 656, 666, 688, 692, 698, 705, 722, 740, 760, 766, 795, 800, 804, 813, 829, 836]}, "(ζ, ζ, 0)": {"ζ = 0": [0, 0, 0, 80, 96, 96, 106, 106, 114, 114, 126, 126, 126, 127, 143, 150, 151, 158, 158, 158, 176, 176, 183, 185, 185, 203, 214, 214, 220, 248, 248, 252, 253, 255, 255, 284, 310, 329, 329, 339, 339, 354, 374, 391, 391, 399, 402, 402, 403, 419, 419, 425, 425, 440, 484, 484, 502, 506, 506, 510, 531, 540, 541, 541, 551, 567, 629, 632, 632, 684, 688, 688, 704, 704, 705, 750, 751, 773, 795, 795, 809, 812, 824, 840], "ζ = 1/3*": [51, 62, 62, 79, 79, 88, 108, 110, 114, 114, 115, 115, 125, 133, 133, 141, 146, 146, 146, 172, 172, 182, 182, 187, 190, 215, 215, 215, 232, 232, 247, 251, 252, 252, 278, 278, 306, 337, 337, 345, 345, 363, 363, 381, 381, 395, 406, 410, 410, 415, 415, 419, 429, 429, 482, 496, 496, 506, 506, 507, 531, 531, 537, 555, 555, 572, 608, 646, 657, 657, 688, 695, 695, 705, 730, 730, 763, 763, 798, 801, 801, 814, 832, 832], "ζ = 1/2": [24, 50, 72, 90, 93, 93, 98, 103, 104, 112, 122, 123, 127, 131, 132, 136, 141, 150, 166, 167, 168, 179, 179, 188, 192, 210, 213, 217, 229, 239, 247, 250, 250, 253, 272, 281, 310, 318, 338, 346, 353, 354, 370, 372, 390, 395, 406, 409, 412, 415, 418, 421, 424, 433, 483, 492, 500, 504, 508, 508, 530, 532, 538, 549, 562, 569, 616, 630, 656, 666, 688, 692, 698, 705, 722, 740, 760, 766, 795, 800, 804, 813, 829, 836]}, "(0, 0, ζ)": {"ζ = 0": [0, 0, 0, 80, 96, 96, 106, 106, 114, 114, 126, 126, 126, 127, 143, 143, 158, 158, 158, 162, 176, 176, 183, 185, 185, 203, 214, 214, 248, 248, 252, 252, 253, 255, 264, 284, 310, 310, 329, 329, 339, 339, 374, 391, 391, 399, 402, 402, 419, 419, 425, 425, 433, 440, 484, 484, 506, 506, 510, 531, 538, 540, 540, 541, 541, 551, 629, 629, 632, 632, 684, 688, 688, 704, 704, 750, 773, 795, 795, 809, 812, 812, 836, 840], "ζ = 1/4*": [30, 30, 69, 84, 91, 91, 99, 99, 107, 107, 115, 133, 142, 142, 143, 143, 155, 160, 160, 170, 174, 174, 180, 190, 190, 209, 225, 225, 234, 234, 239, 240, 257, 257, 275, 286, 317, 317, 328, 328, 349, 349, 377, 377, 377, 395, 405, 405, 411, 411, 423, 430, 432, 441, 490, 490, 507, 507, 513, 530, 536, 540, 540, 541, 541, 548, 626, 626, 626, 626, 692, 694, 694, 705, 705, 735, 785, 798, 798, 806, 810, 810, 837, 839], "ζ = 1/2": [62, 62, 62, 62, 95, 95, 104, 104, 104, 104, 128, 128, 144, 144, 144, 144, 151, 151, 165, 165, 165, 165, 208, 208, 214, 214, 214, 214, 222, 222, 245, 245, 245, 245, 284, 284, 327, 327, 327, 327, 363, 363, 363, 363, 385, 385, 402, 402, 402, 402, 426, 426, 440, 440, 503, 503, 503, 503, 521, 521, 540, 540, 540, 540, 541, 541, 622, 622, 622, 622, 702, 702, 702, 702, 712, 712, 798, 798, 805, 805, 805, 805, 838, 838]}}, "density_of_states": {"bin_width_cm-1": 50, "percent_of_modes": [1, 7, 12, 9, 9, 5, 5, 8, 8, 2, 10, 2, 4, 4, 4, 3, 6]}, "mean_frequency_cm-1": 384, "mean_frequency_by_element_cm-1": {"Ga": 226, "Se": 253, "O": 462}, "debye_temperature_of_the_mean_frequency_K": 736, "widest_gap_cm-1": 40, "branch_groups": [{"branches": 36, "range_cm-1": [0, 287], "kinetic_energy_percent": {"Se": 38, "O": 35, "Ga": 27}}, {"branches": 18, "range_cm-1": [306, 442], "kinetic_energy_percent": {"O": 88}}, {"branches": 12, "range_cm-1": [482, 572], "kinetic_energy_percent": {"O": 83, "Se": 11}}, {"branches": 16, "range_cm-1": [608, 814], "kinetic_energy_percent": {"O": 87, "Se": 13}}, {"branches": 2, "range_cm-1": [824, 840], "kinetic_energy_percent": {"O": 88, "Se": 11}}], "zero_point_energy_meV_per_atom": 71.4, "vibrational_free_energy_meV_per_atom": {"50 K": 71, "100 K": 69, "200 K": 60, "298 K": 44, "600 K": -41, "1000 K": -208}, "vibrational_entropy_J_per_K_mol_atoms": {"50 K": 1.5, "100 K": 5.1, "200 K": 12.7, "298 K": 19.3, "600 K": 33.9, "1000 K": 45.9}, "isochoric_heat_capacity_J_per_K_mol_atoms": {"50 K": 3.1, "100 K": 7.7, "200 K": 14.4, "298 K": 18.4, "600 K": 22.8, "1000 K": 24.1}, "isochoric_specific_heat_at_298_K_J_per_g_K": 0.494, "mean_on_site_force_constant_N_per_m": {"Ga": 272, "Se": 516, "O": 245}, "rms_displacement_along_one_axis_at_298_K_Å": {"Ga": 0.094, "Se": 0.096, "O": 0.108}, "rms_displacement_along_one_axis_at_0_K_Å": {"Ga": 0.039, "Se": 0.039, "O": 0.058}, "rms_displacement_by_axis_at_298_K_Å": {"Ga": {"c": 0.067, "perpendicular to c": 0.105}, "Se": {"c": 0.083, "perpendicular to c": 0.101}, "O": {"c": 0.092, "perpendicular to c": 0.116}}}, "ground_state": {"method": "r²SCAN", "program": "dft", "energy_above_hull_meV_per_atom": 0, "magnetic_order": "none"}, "notes_on_the_results": {"notes": ["The optical frequencies at Γ are without the shift of the longitudinal modes, which takes none above the highest.", "The zone's boundary is listed only where a wave doubles the cell. The softest mode there has 44% of its kinetic energy on Se, 28% on Ga and 28% on O, and moves the atoms mostly perpendicular to c."]}, "run_times": {"this_property": ["r²SCAN single point (28 atoms, 48 k-points): 30 s on 4 vCPUs (AMD EPYC).", "r²SCAN single point, 69 runs: from 16 s (28 atoms, 48 k-points) to 93 s (56 atoms, 24 k-points) on 16 vCPUs, summing to 48 min.", "r²SCAN DFPT permittivity and Born charges with their ground state (28 atoms, 3×3×3 k-mesh, further k-points of its own for the field's response): 26 s on 16 vCPUs (AMD EPYC).", "phonopy, phonon spectrum and thermal properties from given force constants (28 atoms): 7 s on 4 vCPUs (AMD EPYC).", "phonopy, phonon density of states from given force constants (28 atoms): 5 s on 4 vCPUs (AMD EPYC).", "phonopy, phonon dispersion from given force constants (28 atoms): 2 s on 4 vCPUs (AMD EPYC).", "Together these used 13 vCPU-hours."]}}